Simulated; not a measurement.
{"formula": "Fr2NbF6", "space_group": "C2/m", "property": "Bader charges", "method": {"name": "r²SCAN, with Bader's analysis of the density", "program": "our DFT code", "known_error": "In our tests on over 100 crystals, our DFT code's and VASP's mean charges of an element differed by 0.01 e in the median, and by about 0.3 e at most, in perchlorates, where our DFT code's match a calculation with all the electrons."}, "notes": ["A Bader charge is not an oxidation state: in a salt it's usually smaller, and in an alloy it also counts how the atoms share the space.", "Our own script averages the atoms' charges, and gives any maximum of the density on a bond between two like atoms of a non-metal or metalloid to those atoms.", "The values leave out spin–orbit coupling.", "The remaining notes are on the crystal's structure and ground state.", "Nearly all the compounds of Fr from which the hull is built are copies of like elements' compounds, so a missing competing phase is likelier than usual.", "r²SCAN can choose the wrong magnetic order, or give one to a crystal that really has none."], "caution": "The crystal's structure or ground state is in some doubt; see the notes after the results.", "structure": {"cell": {"a": 11.002, "b": 6.554, "c": 5.09, "beta": 90.78}, "sites": [["Fr", "4i", 0.3343, 0, 0.2987], ["Nb", "2a", 0, 0, 0], ["F", "4i", 0.1394, 0, 0.7665], ["F", "8j", 0.075, 0.227, 0.2119]], "relaxed_in": "r²SCAN", "starting_structure": "a guess, made by putting other elements into another crystal's structure, with its cell estimated from like compounds, by learned potentials and a fit to DFT's volumes"}, "values": {"mean_charges_e": {"Fr": 0.95, "Nb": 2.7, "F": -0.77}, "mean_basin_volumes_Å3": {"Fr": 37.9, "Nb": 10.2, "F": 16.3}}, "ground_state": {"method": "r²SCAN", "program": "our DFT code", "energy_above_hull_meV_per_atom": 0, "magnetic_order": "ferromagnetic", "kind_of_order_is_decided_in_this_method": false}, "notes_on_the_results": {"notes": ["The remaining notes are on the crystal's structure and ground state.", "The crystal's relaxation began in space group P-3m1 with 9 atoms in the primitive cell, and didn't keep that symmetry.", "The magnetic order is undecided, since the lowest states are too close to rank with confidence.", "Without a U, the gap in r²SCAN of a compound with moments on an open d shell can be several times too narrow."]}, "run_times": {"this_property": ["Our DFT code, r²SCAN single point with Bader charges (9 atoms, 216 k-points, spin-polarised): 12 s on 16 vCPUs (AMD EPYC)."]}}